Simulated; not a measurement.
{"material": "I-4 ZnIn₂Se₄(100) on R3m BaTiO₃(11-20)", "family": "junctions of semiconductors and insulators", "design": {"substrate": "BaTiO3 R3m", "film": "ZnIn2Se4", "fit": 1}, "method": "One abrupt interface between two stoichiometric slabs in vacuum, at 0 K, with the film strained to the substrate. Indices are on the axes of each space group's standard setting. Each crystal was relaxed beforehand in r²SCAN+rVV10 in VASP. The learned potential PET-MAD ranked its faces and endings, and with D3 chose the arrangement, and but for magnetic metals and some other magnets set the film's thinning and inner displacements and each slab's far face, which DFT holds as they are. r²SCAN+rVV10 in our DFT code (PAW, 480 eV, dipole correction) relaxed up to 6 Å on each side of the interface, and the same atoms of each slab alone, for up to three pairs of endings. The values are those of the pair with the highest work of separation less the cost of its two cuts, which is the potential's less what the bare slabs gain in DFT. Band edges are those of the unstrained bulk crystals in HSE06, plus any spin–orbit shift from r²SCAN in VASP, lined up by the atoms' potentials in each slab's middle, and followed to the interface along any field there.", "check_against_measurements": {"summary": "The valence offsets were compared with published measurements on 103 pairs, whatever face was measured, and the conduction offsets on 40, many of them derived from measured gaps. They were 0.91 and 0.93 eV off (root mean square). Half of the valence offsets were within 0.38 eV, but 19 missed by over 1 eV, and the worst by 3.9 eV. Sorted afterwards, those with a face that is said to be made neutral by a partly filled plane, or with a warning of a field, did no better than predicting no change, and those with a gap of over 6 eV were about 1.2 eV off. The work and the dipole are unchecked. About a fifth of the library was added after this comparison: most of its magnets, ordered alloys and semimetals, every crystal of over 24 atoms, and those with Pr, Nd or a noble gas.", "properties": {"valence offset": {"bar": "missed, with a mean error in a change of 0.92 eV, against a bar of 0.35 and 1.76 for predicting no change", "least_change_taken_as_resolved": "0.95 eV"}, "conduction offset": {"bar": "missed, with a mean error in a change of 0.70 eV, against a bar of 0.35 and 1.42 for predicting no change", "least_change_taken_as_resolved": "0.95 eV"}}}, "known_limit": "Our DFT code often warns that a k-mesh, which is shifted off Γ, lacks the crystal's symmetry. For 107 bulk crystals with that warning, the HSE06 gaps were within 0.1 eV of VASP's. Its effect on the slabs is untested.", "warnings": ["Nothing tests how far the two crystals would react in time, or whether this interface could be grown. Other faces, endings or oxygen contents can give very different values."], "caution": "Some of these results are doubtful; see the notes after them.", "substrate": {"formula": "BaTiO3", "space_group": "R3m", "lattice_lengths_A": [5.654, 5.654, 6.944], "face": "(11-20)", "cells_in_the_ending": 1, "outer_planes_before_relaxing": "O, BaTiO at 1.4 Å, O₂ at 2.8 Å (the cut goes through a plane of O₂, and leaves it partly filled, with O)", "on_the_relaxed_bare_face": "each element's outermost atom lies at a depth of 0.0 Å for O, 1.0 Å for Ba and 1.2 Å for Ti", "hse06_gap_eV": 3.67, "r2scan_rvv10_gap_without_spin_orbit_coupling_eV": 2.6, "spin_orbit_coupling_included": true, "bare_ionisation_energy_eV": 7.01, "bare_electron_affinity_eV": 3.35}, "film": {"formula": "ZnIn2Se4", "space_group": "I-4", "lattice_lengths_A": [5.704, 5.704, 11.548], "face": "(100)", "cells_in_the_ending": 1, "outer_planes_before_relaxing": "Se₂, ZnIn₂ at 1.6 Å, Se₃ at 3.0 Å (the cut goes through a plane of Se₃, and leaves it partly filled, with Se₂)", "on_the_relaxed_bare_face": "each element's outermost atom lies at a depth of 0.0 Å for Se, 1.4 Å for In and 1.9 Å for Zn", "note": "The lattice lengths are the unstrained crystal's, and the bare levels the strained film's.", "hse06_gap_eV": 1.82, "r2scan_rvv10_gap_without_spin_orbit_coupling_eV": 1.47, "spin_orbit_coupling_included": true, "bare_ionisation_energy_eV": 6.76, "bare_electron_affinity_eV": 4.94}, "fit": "1 cell of ZnIn₂Se₄(100) on 3 of BaTiO₃(11-20), with [010] along [1-102], in 68.0 Å² and 161 atoms; the film is strained by +4.0% and −0.7% in the plane and −1.5% along its normal", "values": {"valence_offset_eV": 1.72, "conduction_offset_eV": -0.13, "work_of_separation_J_per_m2": 0.35, "shortest_distance_across_A": 2.12, "interface_dipole_eV": 1.47, "alignment": "between types I and II, as the two conduction edges are nearly level"}, "standard_errors": {}, "definitions": {"valence_offset_eV": "The film's valence edge less the substrate's.", "conduction_offset_eV": "The film's conduction edge less the substrate's.", "work_of_separation_J_per_m2": "The energy to part the interface into two relaxed slabs, with the film still strained.", "shortest_distance_across_A": "The shortest distance between an atom of the substrate and one of the film.", "interface_dipole_eV": "How far joining raises the film's levels against the substrate's, from where a common vacuum level puts them."}, "search": ["the learned potential PET-MAD, with D3's dispersion, relaxed 32 placings, and has a work of separation of 0.35 J/m² for this one", "BaTiO₃ ends, before relaxing and in one cell of its face, in O, BaTiO at 1.4 Å, O₂ at 2.8 Å (the cut goes through a plane of O₂, and leaves it partly filled, with O)", "ZnIn₂Se₄ ends, before relaxing and in one cell of its face, in Se₂, ZnIn₂ at 1.6 Å, Se₃ at 3.0 Å (the cut goes through a plane of Se₃, and leaves it partly filled, with Se₂)"], "other_endings": [], "bonding": "shortest distance across 2.12 Å (In–O, the film's atom first); contacts within 1.17 times their covalent radii and 0.7 Å of both atoms' shortest: In–O 1.5 per nm² at 2.12 Å, Se–Ti 1.5 per nm² at 2.91 Å, Se–Ba 2.9 per nm² at 3.10–3.17 Å", "structure": {"cell_A": [[0.015, 5.664, 0.0], [-12.005, 0.0, 0.0], [0.0, 0.0, 57.6]], "symbols": "O Ba Ti O O O Ba Ti O O O Ba Ti O O O Ba Ti O O O Ba Ti O O O Ba Ti O O O Ba Ti O O O Ba Ti O O O Ba Ti O O O Ba Ti O O O Ba Ti O O O Ba Ti O O O Ba Ti O O O Ba Ti O O O Ba Ti O O O Ba Ti O O O Ba Ti O O O Ba Ti O O O Ba Ti O O O Ba Ti O O O Ba Ti O O Se Se Zn In In Se Se Se Se Zn In In Se Se Se Se Zn In In Se Se Se Se Zn In In Se Se Se Se Zn In In Se Se Se Se Zn In In Se Se Se Se Zn In In Se Se Se Se Zn In In Se Se", "substrate_atoms": 105, "positions_from_the_learned_potential_A": [[-6.03, 4.23, 7.1], [-4.01, 5.64, 8.13], [-6.0, 3.03, 8.35], [-4.04, 2.67, 8.27], [-6.03, 4.16, 9.76], [-6.05, 1.24, 9.61], [-4.0, 2.82, 11.13], [-5.95, 0.08, 11.07], [-4.06, 5.61, 11.08], [-6.04, 1.34, 12.49], [-6.03, 4.17, 12.53], [-3.99, 5.66, 13.92], [-5.96, 2.89, 13.92], [-4.06, 2.77, 13.92], [-6.03, 4.17, 15.32], [-6.04, 1.34, 15.36], [-4.0, 2.83, 16.75], [-5.96, 0.05, 16.75], [-4.05, 5.6, 16.75], [-6.04, 1.34, 18.15], [-6.03, 4.17, 18.18], [-3.99, 5.66, 19.58], [-5.96, 2.89, 19.58], [-4.06, 2.77, 19.58], [-6.05, 4.16, 20.95], [-6.06, 1.34, 21.06], [-3.97, 2.81, 22.38], [-5.95, 0.06, 22.43], [-4.08, 5.6, 22.42], [-6.09, 1.21, 23.93], [-6.06, 4.12, 23.72], [-3.97, 5.65, 25.33], [-5.94, 2.97, 25.12], [-4.03, 2.71, 25.22], [-6.18, 4.12, 26.38], [-2.03, 4.23, 7.1], [-0.0, 5.64, 8.13], [-2.0, 3.03, 8.35], [-0.04, 2.67, 8.27], [-2.03, 4.16, 9.76], [-2.04, 1.24, 9.61], [0.0, 2.82, 11.13], [-1.94, 0.08, 11.07], [-0.06, 5.61, 11.08], [-2.04, 1.34, 12.49], [-2.03, 4.17, 12.53], [0.01, 5.66, 13.92], [-1.95, 2.89, 13.92], [-0.06, 2.77, 13.92], [-2.03, 4.17, 15.32], [-2.04, 1.34, 15.36], [0.0, 2.83, 16.75], [-1.96, 0.05, 16.75], [-0.05, 5.6, 16.75], [-2.04, 1.34, 18.15], [-2.03, 4.17, 18.18], [0.01, 5.66, 19.58], [-1.95, 2.89, 19.58], [-0.06, 2.77, 19.58], [-2.04, 4.16, 20.94], [-2.03, 1.33, 21.03], [-0.02, 2.81, 22.38], [-1.94, 0.04, 22.44], [-0.02, 5.58, 22.42], [-2.03, 1.2, 23.86], [-2.04, 4.11, 23.68], [-11.98, 5.62, 25.26], [-1.96, 3.03, 25.23], [-0.02, 2.72, 25.07], [-1.93, 4.36, 26.29], [-10.03, 4.23, 7.1], [-8.01, 5.64, 8.13], [-10.0, 3.03, 8.35], [-8.04, 2.67, 8.27], [-10.03, 4.16, 9.76], [-10.05, 1.24, 9.61], [-8.0, 2.82, 11.13], [-9.95, 0.08, 11.07], [-8.06, 5.61, 11.08], [-10.04, 1.34, 12.49], [-10.04, 4.17, 12.53], [-7.99, 5.66, 13.92], [-9.96, 2.89, 13.92], [-8.06, 2.77, 13.92], [-10.04, 4.17, 15.32], [-10.04, 1.34, 15.36], [-8.0, 2.83, 16.75], [-9.97, 0.05, 16.75], [-8.06, 5.6, 16.75], [-10.04, 1.34, 18.15], [-10.04, 4.17, 18.18], [-7.99, 5.66, 19.58], [-9.96, 2.89, 19.58], [-8.06, 2.77, 19.58], [-10.03, 4.15, 21.0], [-10.03, 1.34, 21.04], [-8.0, 2.81, 22.39], [-9.95, 0.08, 22.41], [-8.09, 5.6, 22.44], [-10.04, 1.31, 23.88], [-9.97, 4.24, 23.94], [-7.99, 5.58, 25.39], [-10.01, 2.92, 25.16], [-8.15, 2.6, 25.28], [-10.23, 3.8, 26.82], [-6.9, 2.0, 50.5], [-10.1, 4.87, 50.45], [-11.03, 0.2, 48.57], [-5.97, 0.89, 48.49], [-8.58, 3.38, 49.12], [-0.97, 4.72, 47.65], [-3.9, 2.12, 47.54], [-9.83, 1.84, 47.32], [-7.09, 4.68, 47.24], [-5.42, 3.37, 46.0], [-11.46, 3.35, 46.01], [-2.44, 0.52, 46.04], [-7.01, 1.87, 44.81], [-9.89, 4.97, 44.7], [-3.9, 4.6, 44.55], [-1.0, 1.99, 44.43], [-11.45, 0.52, 43.21], [-5.46, 0.53, 43.2], [-8.45, 3.36, 43.22], [-1.0, 4.7, 42.01], [-3.89, 2.14, 41.89], [-9.91, 1.77, 41.74], [-6.99, 4.82, 41.62], [-5.44, 3.35, 40.4], [-11.46, 3.36, 40.39], [-2.45, 0.53, 40.41], [-7.01, 1.87, 39.2], [-9.89, 4.97, 39.08], [-3.9, 4.6, 38.94], [-1.0, 1.99, 38.81], [-11.45, 0.52, 37.59], [-5.46, 0.53, 37.59], [-8.45, 3.36, 37.61], [-1.0, 4.7, 36.39], [-3.89, 2.14, 36.27], [-9.91, 1.77, 36.13], [-6.99, 4.82, 36.0], [-5.44, 3.35, 34.78], [-11.46, 3.36, 34.78], [-2.45, 0.53, 34.8], [-7.01, 1.87, 33.58], [-9.89, 4.97, 33.46], [-3.89, 4.59, 33.35], [-0.9, 1.92, 33.17], [-11.31, 0.53, 31.83], [-5.51, 0.49, 32.01], [-8.52, 3.32, 32.0], [-0.56, 4.55, 30.53], [-3.68, 2.09, 31.1], [-9.8, 1.78, 30.29], [-7.03, 4.74, 30.44], [-5.0, 3.53, 29.82], [-11.26, 3.26, 28.59], [-2.37, 0.42, 29.48], [-4.38, 5.2, 28.35], [-1.11, 1.7, 27.67]], "relaxed_positions_A": [[-6.03, 4.23, 7.1], [-4.01, 5.64, 8.13], [-6.0, 3.03, 8.35], [-4.04, 2.67, 8.27], [-6.03, 4.16, 9.76], [-6.05, 1.24, 9.61], [-4.0, 2.82, 11.13], [-5.95, 0.08, 11.07], [-4.06, 5.61, 11.08], [-6.04, 1.34, 12.49], [-6.03, 4.17, 12.53], [-3.99, 5.66, 13.92], [-5.96, 2.89, 13.92], [-4.06, 2.77, 13.92], [-6.03, 4.17, 15.32], [-6.04, 1.34, 15.36], [-4.0, 2.83, 16.75], [-5.96, 0.05, 16.75], [-4.05, 5.6, 16.75], [-6.04, 1.34, 18.15], [-6.03, 4.17, 18.18], [-3.99, 5.66, 19.58], [-5.96, 2.89, 19.58], [-4.06, 2.77, 19.58], [-6.05, 4.17, 20.95], [-6.06, 1.35, 21.05], [-3.97, 2.8, 22.38], [-5.96, 0.05, 22.43], [-4.08, 5.6, 22.41], [-6.09, 1.2, 23.93], [-6.05, 4.12, 23.72], [-3.97, 5.64, 25.31], [-5.94, 2.97, 25.13], [-4.03, 2.7, 25.21], [-6.17, 4.12, 26.38], [-2.03, 4.23, 7.1], [-0.0, 5.64, 8.13], [-2.0, 3.03, 8.35], [-0.04, 2.67, 8.27], [-2.03, 4.16, 9.76], [-2.04, 1.24, 9.61], [0.0, 2.82, 11.13], [-1.94, 0.08, 11.07], [-0.06, 5.61, 11.08], [-2.04, 1.34, 12.49], [-2.03, 4.17, 12.53], [0.01, 5.66, 13.92], [-1.95, 2.89, 13.92], [-0.06, 2.77, 13.92], [-2.03, 4.17, 15.32], [-2.04, 1.34, 15.36], [0.0, 2.83, 16.75], [-1.96, 0.05, 16.75], [-0.05, 5.6, 16.75], [-2.04, 1.34, 18.15], [-2.03, 4.17, 18.18], [0.01, 5.66, 19.58], [-1.95, 2.89, 19.58], [-0.06, 2.77, 19.58], [-2.03, 4.16, 20.93], [-2.03, 1.33, 21.03], [-0.02, 2.81, 22.38], [-1.94, 0.03, 22.44], [-0.02, 5.58, 22.42], [-2.03, 1.2, 23.85], [-2.04, 4.1, 23.68], [-11.98, 5.62, 25.26], [-1.96, 3.02, 25.22], [-0.02, 2.72, 25.05], [-1.93, 4.36, 26.29], [-10.03, 4.23, 7.1], [-8.01, 5.64, 8.13], [-10.0, 3.03, 8.35], [-8.04, 2.67, 8.27], [-10.03, 4.16, 9.76], [-10.05, 1.24, 9.61], [-8.0, 2.82, 11.13], [-9.95, 0.08, 11.07], [-8.06, 5.61, 11.08], [-10.04, 1.34, 12.49], [-10.04, 4.17, 12.53], [-7.99, 5.66, 13.92], [-9.96, 2.89, 13.92], [-8.06, 2.77, 13.92], [-10.04, 4.17, 15.32], [-10.04, 1.34, 15.36], [-8.0, 2.83, 16.75], [-9.97, 0.05, 16.75], [-8.06, 5.6, 16.75], [-10.04, 1.34, 18.15], [-10.04, 4.17, 18.18], [-7.99, 5.66, 19.58], [-9.96, 2.89, 19.58], [-8.06, 2.77, 19.58], [-10.03, 4.15, 20.99], [-10.03, 1.34, 21.04], [-8.0, 2.8, 22.4], [-9.95, 0.07, 22.41], [-8.08, 5.59, 22.43], [-10.04, 1.31, 23.88], [-9.97, 4.24, 23.93], [-8.0, 5.58, 25.41], [-10.01, 2.92, 25.15], [-8.14, 2.62, 25.26], [-10.24, 3.81, 26.8], [-6.9, 2.01, 50.49], [-10.1, 4.88, 50.44], [-11.03, 0.2, 48.56], [-5.97, 0.9, 48.48], [-8.59, 3.39, 49.12], [-0.98, 4.73, 47.64], [-3.9, 2.13, 47.53], [-9.83, 1.85, 47.31], [-7.09, 4.69, 47.23], [-5.42, 3.38, 45.99], [-11.47, 3.36, 46.0], [-2.45, 0.52, 46.03], [-7.01, 1.87, 44.81], [-9.89, 4.98, 44.69], [-3.9, 4.61, 44.54], [-1.0, 2.0, 44.42], [-11.45, 0.52, 43.2], [-5.47, 0.54, 43.19], [-8.45, 3.37, 43.21], [-1.0, 4.71, 42.0], [-3.9, 2.15, 41.88], [-9.91, 1.78, 41.74], [-7.0, 4.83, 41.61], [-5.44, 3.36, 40.39], [-11.46, 3.37, 40.39], [-2.46, 0.54, 40.41], [-7.01, 1.87, 39.19], [-9.89, 4.98, 39.07], [-3.9, 4.61, 38.93], [-1.0, 2.0, 38.8], [-11.45, 0.52, 37.58], [-5.47, 0.54, 37.58], [-8.45, 3.37, 37.6], [-1.0, 4.71, 36.38], [-3.9, 2.15, 36.26], [-9.91, 1.78, 36.12], [-7.0, 4.83, 35.99], [-5.44, 3.36, 34.77], [-11.46, 3.37, 34.77], [-2.46, 0.54, 34.79], [-7.01, 1.87, 33.57], [-9.89, 4.98, 33.46], [-3.89, 4.6, 33.34], [-0.91, 1.93, 33.16], [-11.32, 0.53, 31.83], [-5.51, 0.5, 32.0], [-8.53, 3.32, 31.99], [-0.57, 4.55, 30.53], [-3.67, 2.1, 31.1], [-9.81, 1.79, 30.27], [-7.04, 4.74, 30.42], [-5.0, 3.54, 29.81], [-11.27, 3.29, 28.58], [-2.36, 0.44, 29.48], [-4.39, 5.23, 28.35], [-1.09, 1.71, 27.67]], "largest_force_eV_per_A": 0.045}, "notes_on_the_results": {"warnings": ["BaTiO₃'s bare levels, and so the dipole, are those of its partly filled plane, and may be far from a real surface's. So may the line-up, where the crystals hardly bond.", "ZnIn₂Se₄'s bare levels, and so the dipole, are those of its partly filled plane, and may be far from a real surface's. So may the line-up, where the crystals hardly bond."]}, "run_times": ["structure search with the learned potential PET-MAD and D3 (161 atoms): 681 s on 16 vCPUs (AMD EPYC).", "r²SCAN+rVV10 potentials and edges of a bulk crystal in our DFT code, 2 runs (5 to 7 atoms): 6 to 8 s each on 16 vCPUs (AMD EPYC, Intel Xeon).", "HSE06 band edges of a bulk crystal in our DFT code, 2 runs (5 to 7 atoms): 6 to 12 s each on 16 vCPUs (AMD EPYC).", "r²SCAN+rVV10 relaxation of a slab in our DFT code, 3 runs (56 to 161 atoms): 75 to 1,084 s each on 16 vCPUs (AMD EPYC, Intel Xeon).", "r²SCAN+rVV10 single point of a slab in our DFT code, 3 runs (56 to 161 atoms): 69 to 286 s each on 16 vCPUs (AMD EPYC, Intel Xeon)."]}